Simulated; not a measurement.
{"material": "Pnma YScO₃(001) on P-43m Cu₃NbSe₄(110)", "family": "junctions of semiconductors and insulators", "design": {"substrate": "Cu3NbSe4", "film": "YScO3", "fit": 1}, "method": "One abrupt interface between two stoichiometric slabs in vacuum, at 0 K, with the film strained to the substrate. Indices are on the axes of each space group's standard setting. Each crystal was relaxed beforehand in r²SCAN+rVV10 in VASP. The learned potential PET-MAD ranked its faces and endings, and with D3 chose the arrangement, and but for magnetic metals and some other magnets set the film's thinning and inner displacements and each slab's far face, which DFT holds as they are. r²SCAN+rVV10 in our DFT code (PAW, 480 eV, dipole correction) relaxed up to 6 Å on each side of the interface, and the same atoms of each slab alone, for up to three pairs of endings. The values are those of the pair with the highest work of separation less the cost of its two cuts, which is the potential's less what the bare slabs gain in DFT. Band edges are those of the unstrained bulk crystals in HSE06, plus any spin–orbit shift from r²SCAN in VASP, lined up by the atoms' potentials in each slab's middle, and followed to the interface along any field there.", "check_against_measurements": {"summary": "The valence offsets were compared with published measurements on 103 pairs, whatever face was measured, and the conduction offsets on 40, many of them derived from measured gaps. They were 0.91 and 0.93 eV off (root mean square). Half of the valence offsets were within 0.38 eV, but 19 missed by over 1 eV, and the worst by 3.9 eV. Sorted afterwards, those with a face that is said to be made neutral by a partly filled plane, or with a warning of a field, did no better than predicting no change, and those with a gap of over 6 eV were about 1.2 eV off. The work and the dipole are unchecked. About a fifth of the library was added after this comparison: most of its magnets, ordered alloys and semimetals, every crystal of over 24 atoms, and those with Pr, Nd or a noble gas.", "properties": {"valence offset": {"bar": "missed, with a mean error in a change of 0.92 eV, against a bar of 0.35 and 1.76 for predicting no change", "least_change_taken_as_resolved": "0.95 eV"}, "conduction offset": {"bar": "missed, with a mean error in a change of 0.70 eV, against a bar of 0.35 and 1.42 for predicting no change", "least_change_taken_as_resolved": "0.95 eV"}}}, "warnings": ["Nothing tests how far the two crystals would react in time, or whether this interface could be grown. Other faces, endings or oxygen contents can give very different values."], "caution": "Some of these results are doubtful; see the notes after them.", "substrate": {"formula": "Cu3NbSe4", "space_group": "P-43m", "lattice_lengths_A": [5.622, 5.622, 5.622], "face": "(110)", "cells_in_the_ending": 1, "outer_planes_before_relaxing": "CuSe, CuNbSe₂ at 2.0 Å (the cut goes through a plane of Cu₂Se₂, and leaves it partly filled, with CuSe)", "on_the_relaxed_bare_face": "each element's outermost atom lies at a depth of 0.0 Å for Se, 0.4 Å for Cu and 2.0 Å for Nb", "hse06_gap_eV": 2.15, "r2scan_rvv10_gap_without_spin_orbit_coupling_eV": 1.51, "spin_orbit_coupling_included": true, "bare_ionisation_energy_eV": 5.36, "bare_electron_affinity_eV": 3.22}, "film": {"formula": "YScO3", "space_group": "Pnma", "lattice_lengths_A": [5.715, 7.888, 5.417], "face": "(001)", "cells_in_the_ending": 1, "outer_planes_before_relaxing": "O₂, O at 0.3 Å, Y₂Sc₂ at 1.0 Å, O at 1.7 Å", "on_the_relaxed_bare_face": "each element's outermost atom lies at a depth of 0.0 Å for O, 0.7 Å for Y and 0.8 Å for Sc", "note": "The lattice lengths are the unstrained crystal's, and the bare levels the strained film's.", "hse06_gap_eV": 6.3, "r2scan_rvv10_gap_without_spin_orbit_coupling_eV": 5.03, "spin_orbit_coupling_included": true, "bare_ionisation_energy_eV": 6.79, "bare_electron_affinity_eV": 0.49}, "fit": "1 cell of YScO₃(001) on 1 of Cu₃NbSe₄(110), with [100] along [001], in 44.7 Å² and 118 atoms; the film is strained by +0.8% and −1.6% in the plane and +0.4% along its normal", "values": {"valence_offset_eV": -1.72, "conduction_offset_eV": 2.44, "work_of_separation_J_per_m2": 0.97, "shortest_distance_across_A": 1.89, "interface_dipole_eV": -0.29, "alignment": "straddling (type I), with the lower conduction edge in Cu₃NbSe₄ and the higher valence edge in Cu₃NbSe₄"}, "standard_errors": {}, "definitions": {"valence_offset_eV": "The film's valence edge less the substrate's.", "conduction_offset_eV": "The film's conduction edge less the substrate's.", "work_of_separation_J_per_m2": "The energy to part the interface into two relaxed slabs, with the film still strained.", "shortest_distance_across_A": "The shortest distance between an atom of the substrate and one of the film.", "interface_dipole_eV": "How far joining raises the film's levels against the substrate's, from where a common vacuum level puts them."}, "search": ["the learned potential PET-MAD, with D3's dispersion, relaxed 32 placings, and has a work of separation of 1.04 J/m² for this one", "Cu₃NbSe₄ ends, before relaxing and in one cell of its face, in CuSe, CuNbSe₂ at 2.0 Å (the cut goes through a plane of Cu₂Se₂, and leaves it partly filled, with CuSe)", "YScO₃ ends, before relaxing and in one cell of its face, in O₂, O at 0.3 Å, Y₂Sc₂ at 1.0 Å, O at 1.7 Å"], "other_endings": [], "bonding": "shortest distance across 1.89 Å (O–Cu, the film's atom first); contacts within 1.17 times their covalent radii and 0.7 Å of both atoms' shortest: O–Cu 2.2 per nm² at 1.89 Å, Sc–Se 2.2 per nm² at 2.97 Å, Y–Se 2.2 per nm² at 3.12 Å", "structure": {"cell_A": [[5.622, 0.0, 0.0], [0.0, 7.951, 0.0], [0.0, 0.0, 57.6]], "symbols": "Se Cu Cu Nb Se Se Se Cu Cu Se Cu Nb Se Se Se Cu Cu Se Cu Nb Se Se Se Cu Cu Se Cu Nb Se Se Se Cu Cu Se Cu Nb Se Se Se Cu Cu Se Cu Nb Se Se Cu Se O O O Y Sc Sc Y O O O O O O Y Sc Sc Y O O O O O O Y Sc Sc Y O O O O O O Y Sc Sc Y O O O O O O Y Sc Sc Y O O O O O O Y Sc Sc Y O O O O O O Y Sc Sc Y O O O", "substrate_atoms": 48, "positions_from_the_learned_potential_A": [[4.3, 0.24, 7.15], [3.05, 2.12, 7.64], [0.01, 0.03, 9.17], [2.81, 7.94, 9.12], [1.38, 2.06, 9.26], [1.4, 6.0, 9.12], [4.23, 3.98, 11.13], [2.76, 5.95, 11.11], [2.85, 1.96, 11.18], [4.21, 7.91, 11.13], [0.0, 3.98, 13.13], [2.81, 3.98, 13.13], [1.4, 5.98, 13.13], [1.4, 1.98, 13.13], [4.23, 0.0, 15.1], [2.81, 1.99, 15.12], [2.81, 5.96, 15.12], [4.23, 3.98, 15.13], [0.0, 0.0, 17.1], [2.81, 0.0, 17.1], [1.4, 2.0, 17.1], [1.4, 5.95, 17.1], [4.23, 3.98, 19.08], [2.81, 5.96, 19.09], [2.81, 1.99, 19.09], [4.23, 0.0, 19.1], [0.0, 3.98, 21.08], [2.81, 3.98, 21.08], [1.4, 5.98, 21.08], [1.4, 1.98, 21.08], [4.23, 0.0, 23.06], [2.81, 1.99, 23.07], [2.81, 5.96, 23.07], [4.23, 3.98, 23.08], [0.0, 0.0, 25.06], [2.81, 0.0, 25.06], [1.4, 2.0, 25.06], [1.4, 5.95, 25.06], [4.21, 3.89, 27.02], [2.88, 5.9, 26.97], [2.73, 1.94, 27.11], [4.22, 7.94, 27.05], [0.06, 3.96, 28.93], [2.85, 4.01, 29.05], [1.39, 5.98, 28.86], [1.48, 2.02, 29.18], [2.45, 5.91, 30.95], [4.37, 4.45, 30.96], [0.1, 7.15, 50.45], [0.1, 2.82, 50.45], [3.95, 4.99, 50.2], [1.04, 1.02, 49.7], [3.86, 3.05, 49.67], [3.86, 6.93, 49.66], [0.6, 4.99, 49.65], [3.31, 1.01, 49.4], [2.05, 6.42, 48.56], [2.04, 3.56, 48.57], [4.74, 6.52, 47.92], [4.74, 3.45, 47.92], [0.53, 1.01, 47.62], [3.32, 4.99, 47.11], [0.89, 3.02, 46.94], [0.89, 6.96, 46.94], [4.01, 1.02, 46.84], [1.17, 4.99, 46.24], [2.57, 7.56, 45.89], [2.57, 2.42, 45.89], [5.38, 7.52, 45.27], [5.38, 2.46, 45.27], [3.97, 4.99, 44.94], [1.19, 1.01, 44.34], [3.66, 3.0, 44.24], [3.66, 6.98, 44.24], [0.5, 4.99, 44.13], [3.34, 1.01, 43.53], [1.93, 6.44, 43.2], [1.93, 3.54, 43.2], [4.74, 6.44, 42.55], [4.74, 3.54, 42.55], [0.53, 1.01, 42.22], [3.31, 4.99, 41.62], [0.85, 3.0, 41.52], [0.85, 6.98, 41.52], [4.0, 1.01, 41.41], [1.16, 4.99, 40.81], [2.57, 7.52, 40.48], [2.57, 2.46, 40.48], [5.38, 7.52, 39.83], [5.38, 2.46, 39.83], [3.97, 4.99, 39.5], [1.19, 1.01, 38.9], [3.66, 3.0, 38.79], [3.66, 6.98, 38.8], [0.5, 4.99, 38.69], [3.34, 1.01, 38.09], [1.93, 6.44, 37.76], [1.93, 3.54, 37.76], [4.75, 6.41, 37.13], [4.76, 3.56, 37.14], [0.53, 1.01, 36.78], [3.32, 4.97, 36.18], [0.83, 2.98, 36.09], [0.82, 6.99, 36.09], [4.0, 1.04, 35.94], [1.16, 4.99, 35.43], [2.59, 7.46, 35.1], [2.6, 2.54, 35.12], [5.35, 7.53, 34.39], [5.31, 2.46, 34.43], [3.97, 5.0, 33.97], [1.14, 1.07, 33.33], [3.5, 2.98, 33.34], [3.55, 7.03, 33.44], [0.61, 4.93, 33.35], [3.36, 1.01, 32.86], [1.69, 6.7, 32.5], [1.63, 3.2, 32.63]], "relaxed_positions_A": [[4.3, 0.24, 7.15], [3.05, 2.12, 7.64], [0.01, 0.03, 9.17], [2.81, 7.94, 9.12], [1.38, 2.06, 9.26], [1.4, 6.0, 9.12], [4.23, 3.98, 11.13], [2.76, 5.95, 11.11], [2.85, 1.96, 11.18], [4.21, 7.91, 11.13], [0.0, 3.98, 13.13], [2.81, 3.98, 13.13], [1.4, 5.98, 13.13], [1.4, 1.98, 13.13], [4.23, 0.0, 15.1], [2.81, 1.99, 15.12], [2.81, 5.96, 15.12], [4.23, 3.98, 15.13], [0.0, 0.0, 17.1], [2.81, 0.0, 17.1], [1.4, 2.0, 17.1], [1.4, 5.95, 17.1], [4.23, 3.98, 19.08], [2.81, 5.96, 19.09], [2.81, 1.99, 19.09], [4.23, 0.0, 19.1], [0.0, 3.98, 21.08], [2.81, 3.98, 21.08], [1.4, 5.98, 21.08], [1.4, 1.98, 21.08], [4.23, 0.0, 23.06], [2.81, 1.99, 23.07], [2.81, 5.96, 23.07], [4.23, 3.98, 23.08], [0.0, 0.0, 25.06], [2.81, 0.0, 25.06], [1.4, 2.0, 25.06], [1.4, 5.95, 25.06], [4.22, 3.93, 27.0], [2.88, 5.92, 26.98], [2.77, 1.97, 27.08], [4.23, 7.95, 27.05], [0.05, 3.99, 28.93], [2.85, 4.02, 29.04], [1.38, 6.0, 28.86], [1.46, 2.04, 29.11], [2.43, 5.92, 30.95], [4.35, 4.43, 30.96], [0.11, 7.13, 50.49], [0.1, 2.8, 50.5], [3.95, 4.96, 50.25], [1.04, 0.99, 49.75], [3.86, 3.03, 49.72], [3.86, 6.9, 49.71], [0.61, 4.97, 49.7], [3.31, 0.99, 49.44], [2.05, 6.39, 48.61], [2.04, 3.53, 48.61], [4.75, 6.49, 47.97], [4.74, 3.42, 47.97], [0.53, 0.99, 47.66], [3.32, 4.96, 47.15], [0.89, 2.99, 46.99], [0.89, 6.93, 46.99], [4.01, 0.99, 46.89], [1.17, 4.96, 46.29], [2.57, 7.53, 45.94], [2.57, 2.39, 45.94], [5.38, 7.49, 45.32], [5.38, 2.44, 45.32], [3.97, 4.96, 44.98], [1.19, 0.99, 44.39], [3.66, 2.97, 44.28], [3.66, 6.95, 44.28], [0.5, 4.96, 44.18], [3.35, 0.99, 43.58], [1.93, 6.41, 43.24], [1.93, 3.51, 43.24], [4.74, 6.41, 42.6], [4.75, 3.51, 42.6], [0.53, 0.99, 42.26], [3.32, 4.96, 41.67], [0.85, 2.97, 41.56], [0.85, 6.95, 41.56], [4.0, 0.99, 41.46], [1.16, 4.96, 40.86], [2.57, 7.49, 40.52], [2.57, 2.44, 40.52], [5.38, 7.49, 39.88], [5.38, 2.44, 39.88], [3.97, 4.96, 39.54], [1.19, 0.99, 38.95], [3.66, 2.97, 38.84], [3.66, 6.95, 38.84], [0.5, 4.96, 38.74], [3.35, 0.99, 38.14], [1.93, 6.41, 37.8], [1.93, 3.51, 37.8], [4.75, 6.39, 37.17], [4.75, 3.52, 37.18], [0.53, 0.98, 36.82], [3.32, 4.94, 36.23], [0.83, 2.95, 36.14], [0.82, 6.97, 36.14], [4.0, 1.02, 35.99], [1.16, 4.96, 35.48], [2.58, 7.45, 35.14], [2.58, 2.5, 35.15], [5.35, 7.49, 34.43], [5.31, 2.44, 34.48], [3.97, 4.97, 34.01], [1.16, 1.04, 33.41], [3.5, 2.95, 33.39], [3.56, 7.0, 33.48], [0.6, 4.9, 33.41], [3.37, 0.98, 32.91], [1.71, 6.65, 32.53], [1.63, 3.18, 32.67]], "largest_force_eV_per_A": 0.075}, "notes_on_the_results": {"warnings": ["Cu₃NbSe₄'s bare levels, and so the dipole, are those of its partly filled plane, and may be far from a real surface's. So may the line-up, where the crystals hardly bond."]}, "run_times": ["structure search with the learned potential PET-MAD and D3 (118 atoms): 220 s on 16 vCPUs (AMD EPYC).", "r²SCAN+rVV10 potentials and edges of a bulk crystal in our DFT code, 2 runs (8 to 20 atoms): 6 to 13 s each on 16 vCPUs (AMD EPYC).", "HSE06 band edges of a bulk crystal in our DFT code (8 atoms): 23 s on 16 vCPUs (AMD EPYC).", "HSE06 band edges of a bulk crystal in our DFT code (20 atoms): 14 s on 60 vCPUs (AMD EPYC).", "r²SCAN+rVV10 relaxation of a slab in our DFT code, 3 runs (48 to 118 atoms): 75 to 1,016 s each on 16 vCPUs (Intel Xeon).", "r²SCAN+rVV10 single point of a slab in our DFT code, 3 runs (48 to 118 atoms): 42 to 1,061 s each on 16 vCPUs (AMD EPYC, Intel Xeon)."]}